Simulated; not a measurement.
{"formula": "La6Al2SiS14", "space_group": "P3", "property": "effective masses", "method": {"name": "r²SCAN without spin–orbit coupling or phonons, as the bare bands' conductivity masses, averaged over each edge's carriers at 300 K", "program": "The DFT code and BoltzTraP2 26.3.1", "known_error": "In our tests against HSE06 with spin–orbit coupling, r²SCAN's mean masses were 8% off for the electrons of 12 semiconductors and 13% off for the holes of nine, which were mostly too light."}, "notes": ["A carrier's mass is the harmonic mean over directions.", "The distance to the next band is the least at one k-point, among the states within 0.1 eV of the edge.", "Coordinates of k are in the reciprocal axes of the conventional cell.", "The remaining notes are on the crystal's structure and ground state.", "The gap in r²SCAN is typically 20 to 30% too narrow, by our tests."], "values": {"electron_mass_mₑ": 1.1, "electron_masses_by_direction_mₑ": {"in the ab plane": 1.2, "along c": 0.85}, "electron_density_of_states_mass_mₑ": 1.6, "effective_density_of_conduction_states_at_300_K_per_cm3": 4.9e+19, "conduction_bottom_at": "near k = (0.33, 0.33, 0)", "distance_to_the_next_conduction_band_eV": 0.38, "hole_mass_mₑ": 0.94, "hole_masses_by_direction_mₑ": {"in the ab plane": 2.6, "along c": 0.41}, "hole_density_of_states_mass_mₑ": 1.2, "effective_density_of_valence_states_at_300_K_per_cm3": 3.4e+19, "valence_top_at": "Γ", "distance_to_the_next_valence_band_eV": 0.05}, "structure": {"cell": {"a": 10.287, "c": 5.895}, "sites": [["La", "3d", 0.1009, 0.2999, 0], ["La", "3d", 0.46, 0.4311, 0.5121], ["Al", "1a", 0, 0, 0.5855], ["Al", "1b", "1/3", "2/3", 0.7407], ["Si", "1c", "2/3", "1/3", 0.0915], ["S", "1a", 0, 0, 0.2122], ["S", "1c", "2/3", "1/3", 0.7348], ["S", "3d", 0.1032, 0.5817, 0.9683], ["S", "3d", 0.1818, 0.4349, 0.5103], ["S", "3d", 0.2312, 0.1468, 0.73], ["S", "3d", 0.4487, 0.1903, 0.2288]], "relaxed_in": "r²SCAN", "starting_structure": "a guess, made by putting other elements into another crystal's structure, and relaxing or resizing it with learned potentials"}, "ground_state": {"method": "r²SCAN", "program": "dft", "energy_above_hull_meV_per_atom": 0, "magnetic_order": "none"}, "run_times": {"this_property": ["r²SCAN single point with band energies, 6 runs (23 atoms, 24 k-points): from 17 s (bands at 22 k-points) to 1.7 min (bands at 320 k-points) on 16 vCPUs (AMD EPYC), summing to 6.5 min.", "r²SCAN single point with band energies (23 atoms, 24 k-points, bands at 1 k-point): 13 s on 4 vCPUs (AMD EPYC).", "BoltzTraP2, band interpolation and Boltzmann transport (23 atoms, 6 bands, 402 irreducible k-points): 12 s on 4 vCPUs (AMD EPYC).", "Together these used 1.7 vCPU-hours."]}}